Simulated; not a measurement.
{"formula": "Lu(NH3)Br3", "space_group": "P-1", "property": "Bader charges", "method": {"name": "r²SCAN+rVV10, with Bader's analysis of the density", "program": "our DFT code", "known_error": "In our tests on over 100 crystals, our DFT code's and VASP's mean charges of an element differed by 0.01 e in the median, and by about 0.3 e at most, in perchlorates, where our DFT code's match a calculation with all the electrons."}, "notes": ["A Bader charge is not an oxidation state: in a salt it's usually smaller, and in an alloy it also counts how the atoms share the space.", "Our own script averages the atoms' charges, and gives any maximum of the density on a bond between two like atoms of a non-metal or metalloid to those atoms.", "The remaining notes are on the crystal's structure and ground state.", "The gap in r²SCAN+rVV10 is typically 20 to 30% too narrow, by our tests."], "structure": {"cell": {"a": 7.46, "b": 9.655, "c": 9.679, "alpha": 73.04, "beta": 78.03, "gamma": 77.95}, "sites": [["Lu", "2i", 0.0775, 0.1981, 0.4436], ["Lu", "2i", 0.4024, 0.3065, 0.0508], ["N", "2i", 0.2749, 0.2896, 0.5424], ["N", "2i", 0.3029, 0.7982, 0.0457], ["H", "2i", 0.196, 0.7734, 0.0112], ["H", "2i", 0.252, 0.2639, 0.6544], ["H", "2i", 0.2619, 0.4017, 0.5087], ["H", "2i", 0.2775, 0.7648, 0.1576], ["H", "2i", 0.2849, 0.9104, 0.0195], ["H", "2i", 0.4121, 0.2522, 0.5142], ["Br", "2i", 0.0854, 0.434, 0.2039], ["Br", "2i", 0.0976, 0.9554, 0.6774], ["Br", "2i", 0.2365, 0.673, 0.4304], ["Br", "2i", 0.2192, 0.1824, 0.9245], ["Br", "2i", 0.4078, 0.074, 0.2951], ["Br", "2i", 0.4069, 0.5537, 0.823]], "relaxed_in": "r²SCAN+rVV10", "starting_structure": "a guess, made by putting other elements into another crystal's structure, and relaxing or resizing it with learned potentials"}, "values": {"mean_charges_e": {"Lu": 2.07, "N": -1.26, "H": 0.43, "Br": -0.7}, "mean_basin_volumes_Å3": {"Lu": 13.8, "N": 17.5, "H": 3.9, "Br": 39.3}}, "ground_state": {"method": "r²SCAN+rVV10", "program": "our DFT code", "energy_above_hull_meV_per_atom": 0, "magnetic_order": "none"}, "run_times": {"this_property": ["Our DFT code, r²SCAN+rVV10 single point with Bader charges (32 atoms, 64 k-points): 17 s on 16 vCPUs (AMD EPYC)."]}}